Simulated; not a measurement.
{"property": "how strain changes a point defect's energies", "host": "θ-Al2O3", "formula": "Al2O3", "defect": "an interstitial H", "symbol": "H_i", "method": "Plane-wave PAW DFT, in a supercell of 190 sites with one k-point away from Γ, Gaussian smearing of 0.01 eV and no symmetry, at 0 K and without vibrations, dispersion or spin–orbit coupling. Each charge starts from its own lowest site, structure and spin, which a search of many sites, rebonded shapes and random moves had found in r²SCAN and HSE06, without strain and with an older build. HSE06 relaxed the atoms to 0.005 eV/Å without strain, and to 0.01 at each strain of the series. DD-r²SCAN and r²SCAN each moved the atoms again, without strain. Each method has its own lattice and elastic constants, and its cutoff's middle is 510 eV in HSE06, 570 eV in DD-r²SCAN and 570 eV in r²SCAN. DD-r²SCAN is a dielectric-dependent global hybrid on r²SCAN, whose 33.2% of exact exchange is the inverse of r²SCAN's optical permittivity. Each relaxed cell was searched for lower electronic states. A strained one starts from the unstrained structure and magnetic order, so another form may come lower under strain. Dipoles come from the stress less the perfect supercell's, averaged over the defect's own symmetry. Charged formation energies have Kumagai and Oba's correction, with r²SCAN's static permittivity and its slope in the strain. Their dipoles take the band edge's own slope, in place of the program's estimated offset.", "known_error": "Against measurements, and as a share of their mean size, HSE06 missed the volumes of 12 dopants in Si, Ge, GaAs and diamond by 20% on average, the pressure shifts of 16 levels in Si, Ge, GaAs and InP by 19%, and the traceless dipoles of 6 defects in Si and diamond by 26%, with every clear sign right. Most of those levels' shifts are largely the band's own. No other host was checked, and so no oxide or nitride.", "definitions": "Strain and stress are positive in tension. The conventional cell's a lies along x and its b in the plane of x and y, and tensors are listed as xx, yy, zz, yz, xz and xy. The elastic dipole is minus the formation energy's slope in the strain, with the atoms' chemical potentials fixed. The relaxation volume is that energy's slope in the pressure, where 1 Å³ is 6.24 meV/GPa. It's the crystal's change of volume at a fixed number of sites. An atom's listed neighbours are only its nearest, and may leave out bonds that are over about a tenth longer. A charged defect's values depend on where its electrons go, and have the Fermi level tied to the valence band's top unless they name the conduction band. Where a strain splits either edge, dipoles and slopes take its mean, while the series takes the highest valence state and the lowest conduction one. Under biaxial strain the crystal is a film on the named plane with a free face, and under uniaxial stress a bar along the named direction with free sides, both by linear elasticity. The values hold only for the printed form and its copies under the host's symmetry. Any form on an unlike site or along an unlike bond wasn't strained, though it can lie close in energy and have slopes of the other sign.", "notes": [], "host_crystal": {"space_group": "C2/m", "a_b_c_Å": {"HSE06": [11.802, 2.908, 5.615], "DD-r²SCAN": [11.706, 2.886, 5.578], "r²SCAN": [11.809, 2.91, 5.621]}, "β_in_HSE06_degrees": 104.1, "volume_per_atom_Å3": {"HSE06": 9.35, "DD-r²SCAN": 9.14, "r²SCAN": 9.37}, "bulk_modulus_GPa": {"HSE06": 203, "DD-r²SCAN": 219, "r²SCAN": 203}, "elastic_constants_in_HSE06_GPa": {"C11": 295, "C12": 123, "C13": 148, "C15": -30, "C22": 427, "C23": 72, "C25": 16, "C33": 443, "C35": 16, "C44": 81, "C46": 23, "C55": 112, "C66": 132}, "band_gap_eV": {"HSE06": 6.6, "DD-r²SCAN": 8.9, "r²SCAN": 5.57}, "gap_under_pressure_meV_per_GPa": {"HSE06": 45.4, "DD-r²SCAN": 45.2, "r²SCAN": 44.9}, "dipole_to_add_per_unit_charge_for_the_conduction_band_in_HSE06_eV": [8.7, 9.1, 10.5, 0.0, -1.7, 0.0]}, "states": [{"charge": 1, "net_spin_μB": 0, "structure_in_HSE06": {"point_group_within_0.1_Å": "m", "in_words": "One H lies between the sites, with 1 O at 0.97 Å.", "nearest_atoms_Å": ["H 0.00 0.00 0.00", "O 0.96 0.01 -0.15"]}, "Bader_charges_and_volumes_in_HSE06": "H +0.60 e and 1.6 Å³; the perfect host's Al +2.58 e and 3.3 Å³; the perfect host's O -1.72 e and 13.4 Å³", "elastic_dipole_eV": {"HSE06": [3.6, 3.5, 1.7, 0.0, 3.4, 0.0], "DD-r²SCAN": [3.9, 3.7, 1.5, 0.0, 3.6, 0.0], "r²SCAN": [3.5, 3.5, 1.7, 0.0, 3.3, 0.0]}, "relaxation_volume_Å3": {"HSE06": 2.5, "DD-r²SCAN": 2.5, "r²SCAN": 2.5}, "relaxation_volume_with_the_Fermi_level_at_the_conduction_band_Å3": {"HSE06": 9.8, "DD-r²SCAN": 9.7, "r²SCAN": 9.7}, "slopes_of_the_formation_energy": {"meV_per_%_of_biaxial_strain": {"(0 0 1)": {"HSE06": -69, "DD-r²SCAN": -76, "r²SCAN": -68}}, "meV_per_%_of_strain_under_uniaxial_stress": {"[1 0 0]": {"HSE06": -33, "DD-r²SCAN": -38, "r²SCAN": -33}}}}, {"charge": -1, "net_spin_μB": 0, "structure_in_HSE06": {"point_group_within_0.1_Å": "m", "in_words": "One H lies between the sites, with 2 Al at 1.62 Å.", "nearest_atoms_Å": ["H 0.00 0.00 0.00", "Al 0.94 -1.29 0.28", "Al 0.94 1.29 0.28"]}, "Bader_charges_and_volumes_in_HSE06": "H -0.79 e and 5.8 Å³", "elastic_dipole_eV": {"HSE06": [9.3, 2.1, 9.7, 0.0, -2.9, 0.0], "DD-r²SCAN": [9.8, 2.2, 10.2, 0.0, -3.1, 0.0], "r²SCAN": [9.6, 2.2, 9.7, 0.0, -2.8, 0.0]}, "relaxation_volume_Å3": {"HSE06": 5.6, "DD-r²SCAN": 5.5, "r²SCAN": 5.7}, "relaxation_volume_with_the_Fermi_level_at_the_conduction_band_Å3": {"HSE06": -1.7, "DD-r²SCAN": -1.8, "r²SCAN": -1.5}, "slopes_of_the_formation_energy": {"meV_per_%_of_biaxial_strain": {"(0 0 1)": {"HSE06": -60, "DD-r²SCAN": -62, "r²SCAN": -63}}, "meV_per_%_of_strain_under_uniaxial_stress": {"[1 0 0]": {"HSE06": -48, "DD-r²SCAN": -51, "r²SCAN": -51}}}}], "levels": [{"transition": "(+1/-1)", "above_the_valence_band_eV": {"HSE06": 4.35, "DD-r²SCAN": 5.55, "r²SCAN": 3.46}, "growth_of_its_distance_from_the_valence_band_meV_per_GPa": {"HSE06": 10, "DD-r²SCAN": 9, "r²SCAN": 10}, "growth_of_its_distance_from_the_conduction_band_meV_per_GPa": {"HSE06": 36, "DD-r²SCAN": 36, "r²SCAN": 35}}], "agreement_of_the_methods": "Each of the defect's volumes and slopes has 3 methods. Of the 10 that aren't close to zero, they agree on every sign, and their range is a median 5% of the largest size. They agree on the order of the charges' volumes.", "series_in_HSE06": {"hydrostatic_pressure": {"volume_change_%": [-1.5, 0.0, 1.5], "pressure_GPa": [3.14, 0.0, -2.96], "band_gap_eV": [6.74, 6.601, 6.464], "charge_+1": {"change_in_formation_energy_meV": [48, 0, -48], "the_same_at_the_conduction_band_meV": [188, 0, -185], "mean_distance_from_H_to_its_1_nearest_O_Å": [0.969, 0.968, 0.967]}, "charge_-1": {"change_in_formation_energy_meV": [109, 0, -104], "mean_distance_from_H_to_its_2_nearest_Al_Å": [1.612, 1.62, 1.627]}, "(+1/-1)_above_the_valence_band_eV": [4.381, 4.351, 4.323]}, "biaxial_strain_on_(0 0 1)": {"strain_%": [-2.0, -1.0, 0.0, 1.0, 2.0], "stress_GPa": [-8.42, -4.26, 0.0, 4.25, 8.42], "volume_change_per_unit_strain": 1.5, "band_gap_eV": [6.832, 6.719, 6.601, 6.475, 6.341], "rise_of_the_valence_top_beyond_its_mean_slope_meV": [-4, 0, 0, 0, -1], "charge_+1": {"change_in_formation_energy_meV": [152, 73, 0, -66, -126], "the_same_at_the_conduction_band_meV": [383, 191, 0, -191, -386], "mean_distance_from_H_to_its_1_nearest_O_Å": [0.969, 0.969, 0.968, 0.967, 0.967]}, "charge_-1": {"change_in_formation_energy_meV": [139, 64, 0, -57, -111], "mean_distance_from_H_to_its_2_nearest_Al_Å": [1.598, 1.609, 1.62, 1.63, 1.64]}, "(+1/-1)_above_the_valence_band_eV": [4.344, 4.346, 4.351, 4.355, 4.358]}, "uniaxial_stress_along_[1 0 0]": {"strain_%": [-1.0, 0.0, 1.0], "stress_GPa": [-2.06, 0.0, 2.1], "volume_change_per_unit_strain": 0.44, "band_gap_eV": [6.627, 6.601, 6.574], "charge_+1": {"change_in_formation_energy_meV": [34, 0, -32], "the_same_at_the_conduction_band_meV": [60, 0, -59], "mean_distance_from_H_to_its_1_nearest_O_Å": [0.968, 0.968, 0.968]}, "charge_-1": {"change_in_formation_energy_meV": [52, 0, -45], "mean_distance_from_H_to_its_2_nearest_Al_Å": [1.621, 1.62, 1.619]}, "(+1/-1)_above_the_valence_band_eV": [4.36, 4.351, 4.344]}}, "run_times": ["HSE06 relaxation and search for lower states of the perfect supercell, in the DFT code (190 atoms): 25 s on one H200.", "HSE06 relaxation and search for lower states, in the DFT code, 2 runs (191 atoms): 26 to 42 s each on one H200.", "HSE06 relaxations and searches for lower states under strain of the perfect supercell, in the DFT code, 3 runs (190 atoms): 43 to 73 s each on one H200.", "HSE06 relaxations and searches for lower states under strain, in the DFT code, 2 runs (191 atoms): 142 to 143 s each on one H200.", "DD-r²SCAN relaxation and search for lower states of the perfect supercell, in the DFT code (190 atoms): 34 s on one H200.", "DD-r²SCAN relaxation and search for lower states, in the DFT code (191 atoms): 32 s on one H200.", "DD-r²SCAN relaxation and search for lower states, in the DFT code (191 atoms): 37 s on one H100.", "r²SCAN relaxation and search for lower states of the perfect supercell, in the DFT code (190 atoms): 121 s on 8 vCPUs (AMD EPYC).", "r²SCAN relaxation and search for lower states, in the DFT code, 2 runs (191 atoms): 92 to 133 s each on 8 vCPUs (AMD EPYC)."]}